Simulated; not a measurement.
{"property": "local vibrational modes of a defect", "host": "3C-SiC", "formula": "SiC", "defect": "B on a site of Si paired with an interstitial H", "symbol": "B_Si–H_i", "charge": "0", "space_group_of_the_host": "F-43m", "series": ["Local modes of an interstitial H paired with another defect, in 3C-SiC", "Local modes of B_Si–H_i in 3C-SiC, by charge", "Local modes of B_Si–H_i(0) across hosts"], "method": "Every value is calculated by DFT, and not measured, in the plane-wave PAW program VASP 6.6.1, and is in the meta-GGA r²SCAN unless it's under another method's name. The cell has 90 sites, on the lattice of r²SCAN in our DFT code, with one mean-value k-point, a cutoff of 500 eV and the PAW files B_GW, C_GW_new, H_GW and Si. Each run began with a rough one in PBEsol. The form and spin that it starts from were the lowest at this charge in HSE06, in a search of many sites, shapes and spins in our DFT code, on an earlier build, in which this charge is stable for some Fermi levels. That leaves out states whose carrier spreads into the host's bands. Such a search misses a lower form in about 4% of cases. r²SCAN relaxed that start, and moved each light atom (H#1 and B#2) by ±0.02 Å along three axes. The other force constants began as the perfect supercell's in r²SCAN, with guessed springs for new bonds. Those that a local mode needs were then calculated, by further moves along it, until at least 95% of it lay along calculated moves. That analysis is by our own code. To compare methods, the screened hybrid HSE06 and the GGAs PBEsol and RPBE were each set to relax the defect in that cell, and to move it there along the highest of those modes, up to three (only the highest of a degenerate set), allowing for a small change in their shape. All keep that one lattice. Each method's own would change its values. A stretch's anharmonic levels solve Schrödinger's equation on r²SCAN's curve along that mode alone. That leaves out its coupling to bends, rotation and the neighbours' own motion, which matters most for H between two atoms or in a strong hydrogen bond. There is no dispersion term, spin–orbit coupling, temperature or zero-point expansion of the lattice.", "lab_check": "For modes of H, r²SCAN passed a check against 43 measured lines, mostly stretches, in Si, Ge, III–V and II–VI compounds and oxides. Taking the anharmonic fundamental where one is given, it was 3.3% off on average and 12% at worst, and its changes between defects in one host were 15% off, with the right sign in all 61 that were over 3%. Ten of those stretches have only a harmonic value, which was 5% too high on average. With the same anharmonic shifts, HSE06 was about 4% off (mostly too high), PBEsol 6% (mostly too low) and RPBE 3%. For modes of heavier atoms, r²SCAN passed a check against 45 measured lines in semiconductors, with none in an oxide. It found no mode for one. Its harmonic values of the rest were 2.0% off on average and 9% at worst, and its changes between defects in one host were 8% off, with the right sign in 269 of the 270 that were over 3%. HSE06 was about 2% off, and PBEsol and RPBE 3 to 4% too low. Over both H and heavier atoms, 45 isotope shifts were 4.6% off. Most of the measured lines were read in abstracts, reviews and tables, and no mode in a gap of the host's bands was among them.", "known_error": "In 95 defects in oxides, nitrides and other crystals with wide gaps, a cell of about twice this size changed local modes by 0.5% on average and 2.6% at most, but for one that relaxed otherwise. A 2×2×2 k-mesh changed those of about 120 defects by 0.2% on average and 3% at most. Harder PAW files at 950 eV changed 115 defects' modes by 0.5% on average and 7% at most. Moving every atom changed three defects' by at most 0.2%. A mode near a band's edge can count as local in one cell and not in another, and one can be missed if it's weakly localised, above all in a gap, or if it lies mostly on a displaced neighbour. Under 1,000 cm⁻¹ HSE06's values, which come from its forces, are now and then rough. ", "definitions": "A local mode here lies outside the perfect crystal's phonon bands (over 1% above their top, or in a gap and 2.5% clear of them), and has at least 30% of its kinetic energy on the light atoms and their neighbours. The defect's other atoms may have modes of their own, which are given apart, and only where they were calculated and lie over 2% above the bands. The point group is that of the atoms within about 3 Å of the defect, to 0.05 Å. Modes that it makes degenerate are given as one, at their mean, since the cell's shape and its k-points can split them, and can lower the point group too. Wavenumbers are harmonic unless they're called anharmonic, and are for each element's commonest isotope. Whether a mode shows in infrared absorption or Raman scattering isn't calculated. A light atom's force constants and own wavenumbers are with every other atom held, along its three principal axes, and aren't lines of a spectrum. Its quartiles are those of the wavenumbers among which its kinetic energy along that axis is shared once all atoms move. Inside the host's bands these are rough, since they rest mostly on the perfect crystal's force constants, and are no sharp lines. A small v is a vacancy.", "structure_in_r²SCAN": {"shape": "One H lies between the sites, with 1 C at 1.09 Å. One B lies 0.51 Å from a 4-fold site of Si, with 1 H at 1.56 Å and 3 C at 1.65 Å. Those two atoms are 1.56 Å apart.", "point_group": "C3v", "atoms_Å": {"H#1": "0.000 0.000 0.000", "B#2": "-0.903 -0.897 -0.897", "C#3": "0.624 0.630 0.630", "C#4": "-1.656 0.365 -1.648", "C#5": "0.359 -1.649 -1.648", "C#6": "-1.656 -1.648 0.365"}, "largest_force_left_eV/Å": 0.005}, "electrons_in_r²SCAN": {"net_spin_μB": 0, "least_gap_within_one_spin_at_the_k_point_eV": 2.71, "energies_of_other_net_spins_above_it_unrelaxed_eV": {"2 μB": 2.65}}, "top_of_the_host's_phonon_bands_in_r²SCAN": "965 cm⁻¹, from the force constants of a perfect cell of 216 sites. Those lack the long-range field of the longest longitudinal optical waves, which may lie higher, or in a gap. Without that field a gap among the optical bands can also close, and a mode in it then isn't listed.", "local_modes": [{"r²SCAN_wavenumber_cm⁻¹": 3088, "degeneracy": 1, "lies": "220% above the host's phonon bands", "motion": "It mainly stretches C#3–H#1.", "shares_of_its_kinetic_energy": {"H#1": 0.94, "C#3": 0.06}, "moves_for_a_longest_of_1": {"H#1": "-0.57 -0.58 -0.58", "C#3": "0.04 0.04 0.04"}, "changes_of_bonds_with_those_moves": {"H#1–C#3": 1.07, "H#1–B#2": -1.0}, "direction_of_H#1's_move": "0° from a ⟨111⟩ direction", "isotopes_in_r²SCAN": [{"change": "D in place of H at H#1", "wavenumber_cm⁻¹": 2252, "shift_cm⁻¹": -836.3, "ratio_of_H's_to_D's": 1.371}, {"change": "¹³C in place of ¹²C at C#3", "wavenumber_cm⁻¹": 3081, "shift_cm⁻¹": -7.1}], "anharmonic_in_r²SCAN": {"fundamental_cm⁻¹": 3007, "change_from_the_harmonic_%": -2.6, "first_overtone_cm⁻¹": 5952, "fundamental_with_D_cm⁻¹": 2207, "ratio_of_H's_to_D's": 1.362, "change_in_C#3–H#1_in_Å_and_energy_in_eV": ["-0.276 2.219", "-0.138 0.406", "0.000 0.000", "0.138 0.244", "0.276 0.804", "0.413 1.587"], "notes": ["Of the terms that are left out, the neighbours' giving way to its mean pull would by itself lower it by roughly 1%."]}, "by_method_cm⁻¹": {"r²SCAN": 3088, "HSE06": 3169, "PBEsol": 3015, "RPBE": 3047}, "methods'_range_as_%_of_their_mean": 5.0}, {"r²SCAN_wavenumber_cm⁻¹": 665, "degeneracy": 1, "lies": "in the gap between the host's phonon bands, from 644 to 743 cm⁻¹", "shares_of_its_kinetic_energy": {"C#3": 0.52, "B#2": 0.09, "H#1": 0.04}, "moves_for_a_longest_of_1": {"H#1": "0.69 0.45 0.41", "B#2": "-0.25 -0.25 -0.25", "C#3": "0.59 0.57 0.57", "C#4": "0.06 -0.08 0.04", "C#5": "-0.06 0.05 0.05", "C#6": "0.07 0.06 -0.09"}, "changes_of_bonds_with_those_moves": {"H#1–C#3": 0.11, "H#1–B#2": 1.33, "B#2–C#5": -0.12, "B#2–C#4": -0.15, "B#2–C#6": -0.16}, "isotopes_in_r²SCAN": [{"change": "D in place of H at H#1", "no_value": "It then mixes with other modes, or no longer counts as local."}, {"change": "¹⁰B in place of ¹¹B at B#2", "wavenumber_cm⁻¹": 669, "shift_cm⁻¹": 4.1}, {"change": "¹³C in place of ¹²C at C#3", "no_value": "It then mixes with other modes, or no longer counts as local."}], "by_method_cm⁻¹": {"r²SCAN": 665, "HSE06": 666, "PBEsol": 653, "RPBE": 658}, "methods'_range_as_%_of_their_mean": 1.9}], "light_atoms_in_r²SCAN": [{"atom": "H#1", "neighbours_Å": {"C#3": 1.088}, "principal_axes": [{"axis": "-0.57 -0.58 -0.58", "force_constant_eV/Å²": 33.3, "own_wavenumber_cm⁻¹": 2998, "quartiles_cm⁻¹": [3090, 3090, 3090]}, {"axis": "0.26 -0.80 0.54", "force_constant_eV/Å²": 1.35, "own_wavenumber_cm⁻¹": 603, "quartiles_cm⁻¹": [510, 650, 650]}, {"axis": "-0.77 0.16 0.61", "force_constant_eV/Å²": 1.34, "own_wavenumber_cm⁻¹": 602, "quartiles_cm⁻¹": [510, 650, 650]}], "harmonic_zero_point_energy_saved_by_D_meV": 74}, {"atom": "B#2", "neighbours_Å": {"H#1": 1.557, "C#5": 1.65, "C#4": 1.65, "C#6": 1.651}, "principal_axes": [{"axis": "0.81 -0.51 -0.30", "force_constant_eV/Å²": 20.9, "own_wavenumber_cm⁻¹": 719, "quartiles_cm⁻¹": [490, 730, 880]}, {"axis": "0.12 0.64 -0.76", "force_constant_eV/Å²": 20.8, "own_wavenumber_cm⁻¹": 717, "quartiles_cm⁻¹": [470, 730, 880]}, {"axis": "-0.58 -0.58 -0.58", "force_constant_eV/Å²": 15.4, "own_wavenumber_cm⁻¹": 616, "quartiles_cm⁻¹": [550, 620, 620]}]}], "bonds_by_method_Å": {"H#1–C#3": {"r²SCAN": 1.088, "HSE06": 1.085, "PBEsol": 1.101, "RPBE": 1.094}, "B#2–H#1": {"r²SCAN": 1.557, "HSE06": 1.571, "PBEsol": 1.548, "RPBE": 1.548}}, "host_crystal": {"primitive_cell_Å": ["2.1783 -2.1783 0.0000", "-2.1783 0.0000 -2.1783", "2.1783 2.1783 0.0000"], "supercell_matrices": {"90 sites": [[1, 2, 4], [-1, 3, 1], [-4, -3, -2]]}}, "run_times": ["r²SCAN relaxation, force constants and local modes, in VASP, in the small cell (91 atoms): 5,349 s on 16 vCPUs (Intel Xeon).", "HSE06 relaxation and displacements, in VASP, in the small cell (91 atoms): 1,757 s on 16 vCPUs (Intel Xeon).", "PBEsol relaxation and displacements, in VASP, in the small cell (91 atoms): 353 s on 16 vCPUs (AMD EPYC).", "RPBE relaxation and displacements, in VASP, in the small cell (91 atoms): 202 s on 16 vCPUs (Intel Xeon).", "r²SCAN single point at another spin, in VASP, in the small cell (91 atoms): 115 s on 16 vCPUs (AMD EPYC)."]}